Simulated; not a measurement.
{"formula": "SrPdPt2O6", "space_group": "Cmmm", "property": "Seebeck coefficient against doping and temperature", "of": {"carriers": "holes"}, "method": {"name": "Boltzmann equation at a constant relaxation time, on HSE06's bands with spin–orbit coupling, as our own script fitted them to its levels and r²SCAN's", "program": "The DFT code and BoltzTraP2 26.3.1", "known_error": "In our tests on 16 doped crystals with gaps under 1 eV in r²SCAN, it missed 66 measured coefficients by 20 μV/K in the median, and nine in ten by under 70."}, "notes": ["BoltzTraP2 interpolated the bands from 189 k-points that symmetry leaves distinct, and misses further points near the edges by about 1 meV.", "Each mass is that of one parabolic band with as many holes and the same conductivity or Seebeck coefficient.", "The values without an axis are for grains of all orientations side by side.", "While one sign of carrier conducts, the coefficient depends on how the relaxation time changes with energy, and not on its length. The second set of values has scattering in proportion to the density of states, which in doped crystals missed measurements by more, nearly always falling short, and sometimes had the wrong sign.", "Doping only moves the Fermi level in the static crystal's bands, which is crude at 10²¹ per cm³. Phonon drag and polarons are left out, and whether the crystal can be so doped or so heated isn't calculated."], "caution": "Some of these results are doubtful; see the notes after them.", "structure": {"cell": {"a": 7.347, "b": 10.41, "c": 3.219}, "sites": [["Sr", "2a", 0, 0, 0], ["Pd", "2b", 0.5, 0, 0], ["Pt", "4f", 0.25, 0.25, 0.5], ["O", "4j", 0, 0.1731, 0.5], ["O", "8p", 0.202, 0.3676, 0]], "relaxed_in": "r²SCAN", "starting_structure": "a guess, made by putting other elements into another crystal's structure, and relaxing or resizing it with learned potentials"}, "values": {"net_doping_per_cm3": [1e+18, 1e+19, 1e+20, 1e+21], "seebeck_coefficient_microvolt_per_K": {"300 K": [698, 500, 303, 114], "600 K": [762, 563, 365, 169], "900 K": [795, 597, 399, 202]}, "seebeck_coefficient_with_scattering_by_density_of_states_microvolt_per_K": {"300 K": [664, 466, 273, 106], "600 K": [742, 544, 346, 153], "900 K": [775, 578, 380, 183]}, "seebeck_coefficient_by_axis_microvolt_per_K": {"a": {"300 K": [762, 564, 366, 167], "600 K": [834, 635, 436, 236], "900 K": [865, 667, 468, 267]}, "b": {"300 K": [729, 530, 333, 143], "600 K": [796, 598, 399, 200], "900 K": [823, 626, 428, 227]}, "c": {"300 K": [690, 492, 295, 104], "600 K": [746, 547, 349, 150], "900 K": [773, 575, 376, 176]}}, "conductivity_over_relaxation_time_1e18_per_ohm_m_s": {"300 K": [0.016, 0.16, 1.6, 15], "600 K": [0.014, 0.14, 1.4, 14], "900 K": [0.013, 0.13, 1.3, 12]}, "conductivity_over_relaxation_time_by_axis_1e18_per_ohm_m_s": {"a": {"300 K": [0.0039, 0.04, 0.41, 5.5], "600 K": [0.0062, 0.062, 0.63, 7.3], "900 K": [0.0079, 0.079, 0.79, 8.6]}, "b": {"300 K": [0.0023, 0.023, 0.24, 2.7], "600 K": [0.0028, 0.028, 0.28, 2.9], "900 K": [0.0029, 0.029, 0.29, 3.0]}, "c": {"300 K": [0.041, 0.41, 4.0, 36], "600 K": [0.034, 0.34, 3.4, 30], "900 K": [0.028, 0.28, 2.8, 25]}}, "undoped_seebeck_coefficient_microvolt_per_K": {"900 K": -68}, "undoped_seebeck_coefficient_with_scattering_by_density_of_states_microvolt_per_K": {"900 K": -648}, "undoped_seebeck_coefficient_by_axis_microvolt_per_K": {"a": {"900 K": -182}, "b": {"900 K": -734}, "c": {"900 K": 248}}, "undoped_conductivity_over_relaxation_time_1e18_per_ohm_m_s": {"900 K": 0.00038}, "undoped_conductivity_over_relaxation_time_by_axis_1e18_per_ohm_m_s": {"a": {"900 K": 0.00028}, "b": {"900 K": 0.00025}, "c": {"900 K": 0.00063}}, "undoped_carriers_of_each_sign_per_cm3": {"900 K": 1.3e+16}, "fermi_level_below_the_valence_band_top_eV": {"300 K": [-0.15, -0.09, -0.03, 0.06], "600 K": [-0.35, -0.23, -0.11, 0.04], "900 K": [-0.56, -0.38, -0.2, 0.0]}, "conductivity_mass_in_electron_masses": {"300 K": [1.8, 1.8, 1.8, 1.9], "600 K": [2.0, 2.0, 2.0, 2.1], "900 K": [2.2, 2.2, 2.2, 2.3]}, "seebeck_mass_in_electron_masses": {"300 K": [4.9, 4.9, 4.8, 4.2], "600 K": [4.0, 4.0, 4.0, 3.6], "900 K": [3.5, 3.5, 3.4, 3.2]}, "highest_power_factor_over_relaxation_time_1e10_W_per_m_K2_s": {"300 K": 22, "600 K": 39, "900 K": 50}, "doping_at_that_power_factor_per_cm3": {"300 K": 5e+20, "600 K": 9e+20, "900 K": 1e+21}, "seebeck_coefficient_at_that_power_factor_microvolt_per_K": {"300 K": 168, "600 K": 175, "900 K": 202}, "gap_of_these_bands_eV": 1.67}, "ground_state": {"method": "r²SCAN", "program": "dft", "energy_above_hull_meV_per_atom": 1, "magnetic_order": "none"}, "notes_on_the_results": {"notes": ["The bands are r²SCAN's, corrected by a fit to HSE06's own levels at 42 k-points. Near the edges the fit misses a point that is left out of it by about 4 meV, on average.", "The bands have a gap of 1.67 eV, against a gap of 0.39 eV in r²SCAN with spin–orbit coupling.", "Within 0.3 eV of their top, the valence bands have maxima at the zone-boundary point k = (0, 1, 0.5) (one valley), at the zone-boundary point k = (0, 1, 0) (one valley, 0.05 eV lower) and at a point near k = (0.2, 0, 0.5) (2 valleys, 0.22 eV lower). Here k is in the reciprocal axes of the conventional cell. Valleys with a barrier of under 15 meV between them count as one.", "The undoped values hang on the gap, and the coefficient above all on the assumption that electrons and holes have the same relaxation time. At 900 K they hold only for a perfect crystal, since a real one's defects can outnumber so few carriers. At 900 K the coefficient can be tens of μV/K off, since the sums count no state over 18 kT from the Fermi level. At 300 and 600 K the gap is too wide for the sums to give them.", "The highest power factor is sought among the dopings of 10¹⁷ to 10²¹ per cm³ that give the coefficient the carriers' own sign, and leave the Fermi level within 0.5 eV of the gap. At 900 K it is still rising at one of those limits.", "The remaining notes are on the crystal's structure and ground state.", "In r²SCAN, a gap as narrow as this crystal's is often half the real one, or less."]}, "run_times": {"this_property": ["r²SCAN+SOC single point with band energies, 6 runs (10 atoms, 144 k-points): from 7 s (bands at 8 k-points) to 18 s (bands at 87 k-points) on 16 vCPUs (AMD EPYC), summing to 70 s.", "Gaussian-process model of a hybrid's correction to the bands, 3 runs: 1 to 2 s each on 4 vCPUs (AMD EPYC), summing to 4 s.", "HSE06+SOC single point with band energies, 2 runs (10 atoms, 45 k-points, light settings): 39 s (bands at 12 k-points) and 48 s (bands at 18 k-points) on 16 vCPUs (AMD EPYC).", "BoltzTraP2, band interpolation and Boltzmann transport (10 atoms, 6 bands, 189 irreducible k-points): 5 s on 4 vCPUs (AMD EPYC).", "BoltzTraP2, band interpolation and search for valleys (10 atoms, 6 bands, 189 irreducible k-points): 3 s on 4 vCPUs (AMD EPYC).", "Together these used 43 vCPU-minutes."]}}